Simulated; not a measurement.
{"formula": "Cm2SBr4", "space_group": "C2/c", "property": "magnetic ground state among collinear orders", "method": {"name": "r²SCAN+rVV10", "program": "dft", "known_error": "On compounds of Ce, Yb and the actinides in our tests, it told rightly whether a magnet has a net moment or is an antiferromagnet in 29 of 41, and gave moments to 30 of 43 that have no magnetic order."}, "notes": ["The moments are spins alone, and a site's is that within a sphere whose radius is about 0.4 of its atom's shortest bond.", "The values with spin–orbit coupling rest on a further run, with no atom moved and the spins started along c. All the others leave it out.", "Nearly all the compounds of Cm from which the hull is built are copies of like elements' compounds, so a missing competing phase is likelier than usual.", "The gap of a halide in r²SCAN+rVV10 is typically 25 to 35% too narrow, by our tests.", "With spin–orbit coupling a gap in r²SCAN+rVV10 is usually too narrow, so it needn't be nearer the real one than the gap without."], "caution": "Some of these results are doubtful; see the notes after them.", "structure": {"cell": {"a": 15.872, "b": 6.689, "c": 7.231, "beta": 98.12}, "sites": [["Cm", "8f", 0.1018, 0.1982, 0.0722], ["S", "4e", 0, 0.9392, 0.25], ["Br", "8f", 0.0897, 0.3879, 0.4322], ["Br", "8f", 0.2184, 0.0857, 0.8118]], "relaxed_in": "r²SCAN+rVV10", "starting_structure": "a guess, made by putting other elements into another crystal's structure, with its cell estimated from like compounds, by learned potentials and a fit to DFT's volumes"}, "values": {"magnetic_order": "antiferromagnetic", "kind_of_order_is_decided_in_this_method": true, "net_moment_μB_per_formula_unit": 0.0, "site_moments_μB": {"Cm": [6.73, -6.73]}, "with_spin_orbit": {"sizes_of_spin_moments_μB": {"Cm": 6.56}}, "without_it_on_the_same_k_points": {"sizes_of_spin_moments_μB": {"Cm": 6.73}}, "list_of_orders": [{"order": "the ground state's order (spins opposed in all of the Cm–Cm pairs at 4.20 Å, all at 4.40 Å, none at 5.01 Å, all at 5.28 Å, none at 5.42 Å and none at 6.04 Å)", "energy_meV_per_magnetic_atom": -3.2}, {"order": "spins opposed in all of the Cm–Cm pairs at 4.20 Å, all at 4.40 Å, all at 5.01 Å, all at 5.28 Å, none at 5.42 Å and all at 6.04 Å", "energy_meV_per_magnetic_atom": -2.7}, {"order": "spins opposed in all of the Cm–Cm pairs at 4.20 Å, none at 4.40 Å, half at 5.01 Å, none at 5.28 Å, none at 5.42 Å and half at 6.04 Å", "energy_meV_per_magnetic_atom": -2.7}, {"order": "spins opposed in all of the Cm–Cm pairs at 4.20 Å, none at 4.40 Å, none at 5.01 Å, none at 5.28 Å, all at 5.42 Å and all at 6.04 Å", "energy_meV_per_magnetic_atom": -2.3}, {"order": "parallel spins", "energy_meV_per_magnetic_atom": 0}]}, "ground_state": {"method": "r²SCAN+rVV10", "program": "dft", "energy_above_hull_meV_per_atom": 7}, "notes_on_the_results": {"notes": ["By their coarse meshes of k-points, the list's energies can be several meV off.", "Spins are opposed in all of the Cm–Cm pairs at 4.20 Å and in all at 4.40 Å. The spins form (100) layers 3.2 to 4.7 Å apart, two up and two down. The pairs that S or Br bridges at over 140° are Cm–S–Cm at 5.28 Å (142°), all opposed; and Cm–Br–Cm at 6.04 Å (152°), all parallel.", "This is the lowest state found from 12 collinear starts. The list's distances and energies, per Cm, are from rougher runs with fewer k-points, on the structure relaxed from parallel spins. With the full k-points, and relaxed only where that promised a gain, this state lies 3.2 meV per Cm below parallel spins. Relaxing this order promised next to no gain, so its structure is the one to which the parallel start relaxed. The list leaves out further states, from −2.1 up.", "The ground state's band edges weren't searched for again with spin–orbit coupling, so its gap with that may be too wide."]}}